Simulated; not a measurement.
{"formula": "SrBi(BF4)F6", "space_group": "P2_1/c", "property": "effective masses", "method": {"name": "r²SCAN without spin–orbit coupling or phonons, as the bare bands' conductivity masses, averaged over each edge's carriers at 300 K", "program": "The DFT code and BoltzTraP2 26.3.1", "known_error": "We have no test on bands as narrow as its holes', whose masses depend strongly on the functional, and whose real carriers often hop as small polarons, while in our tests the electrons' masses of 12 semiconductors were 8% off HSE06's."}, "notes": ["A carrier's mass is the harmonic mean over directions.", "The distance to the next band is the least at one k-point, among the states within 0.1 eV of the edge.", "A density-of-states mass gives the effective density of states at 300 K, and can lie under the conductivity mass where a band isn't parabolic.", "Spin–orbit coupling on its heavy atoms can change the masses markedly.", "Values are capped at 50 mₑ. A heavier mass is only rough, and the interpolation's noise can make it far too light.", "Coordinates of k are in the reciprocal axes of the conventional cell.", "The remaining notes are on the crystal's structure and ground state.", "The gap of a halide in r²SCAN is typically 25 to 35% too narrow, by our tests."], "values": {"electron_mass_mₑ": 2.1, "electron_masses_by_direction_mₑ": {"at 13° from the normal to the bc plane": 2.0, "at 13° from c": 2.1, "along b": 2.2}, "electron_density_of_states_mass_mₑ": 1.9, "effective_density_of_conduction_states_at_300_K_per_cm3": 6.5e+19, "conduction_bottom_at": "Γ", "distance_to_the_next_conduction_band_eV": 0.12, "hole_mass_mₑ": "over 50", "hole_masses_by_direction_mₑ": {"along c": 31, "along b": "over 50", "along a": "over 50"}, "hole_density_of_states_mass_mₑ": 21, "effective_density_of_valence_states_at_300_K_per_cm3": 2.4e+21, "valence_top_at": "zone-boundary point k = (0.5, 0, 0)", "distance_to_the_next_valence_band_eV": 0.0}, "structure": {"cell": {"a": 8.761, "b": 10.22, "c": 8.697, "beta": 89.36}, "sites": [["Sr", "4e", 0.1883, 0.0293, 0.2542], ["Bi", "4e", 0.3209, 0.056, 0.7407], ["B", "4e", 0.0615, 0.747, 0.4991], ["F", "4e", -0.0045, 0.1664, 0.1171], ["F", "4e", 0.062, 0.1922, 0.4258], ["F", "4e", 0.0933, 0.0523, 0.7128], ["F", "4e", 0.1427, 0.6695, 0.6021], ["F", "4e", 0.1582, 0.6571, 0.938], ["F", "4e", 0.2868, 0.0672, 0.9698], ["F", "4e", 0.3206, 0.2476, 0.2333], ["F", "4e", 0.3347, 0.636, 0.2492], ["F", "4e", 0.3448, 0.0605, 0.5102], ["F", "4e", 0.4516, 0.5657, 0.7299]], "relaxed_in": "r²SCAN", "starting_structure": "a guess, made by putting other elements into another crystal's structure, and relaxing or resizing it with learned potentials"}, "ground_state": {"method": "r²SCAN", "program": "dft", "energy_above_hull_meV_per_atom": 0, "magnetic_order": "none"}, "notes_on_the_results": {"notes": ["The valence band comes within 0.02 eV of its top at Γ too.", "Holes, whose edge lies at the zone-boundary point k = (0.5, 0, 0): 30.7 mₑ along c, 81 along b and 1600 along a, with a harmonic mean of 66. Their band comes within 0.02 eV of that edge at Γ, where the gap counts as direct. Their density-of-states mass, with all bands and valleys, is 20.8 mₑ. At the edge's own wavevector, the next band lies 0.05 eV lower. Among the states within 0.1 eV of the edge, that vertical distance falls to zero."]}, "run_times": {"this_property": ["r²SCAN single point with band energies, 5 runs (52 atoms, 16 k-points): from 30 s (bands at 26 k-points) to 2.8 min (bands at 320 k-points) on 16 vCPUs (AMD EPYC), summing to 8.7 min.", "BoltzTraP2, band interpolation and Boltzmann transport (52 atoms, 19 bands, 253 irreducible k-points): 4 s on 4 vCPUs (Intel Xeon).", "Together these used 2.3 vCPU-hours."]}}